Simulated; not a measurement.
{"material": "amorphous Si₄₉Al₄₃Ta₈ oxynitride with 30% N", "family": "silicate, aluminate and oxynitride glasses", "design": {"Al": 43, "Mg": 0, "Sr": 0, "La": 0, "Y": 0, "Sc": 0, "Ta": 8, "Ti": 0, "nitrogen": 30}, "nominal_atomic_percent": {"Si": 18.94, "Al": 16.62, "Ta": 3.09, "O": 42.94, "N": 18.4}, "method": "One small cell of this glass, which a learned potential quenched from the melt. r²SCAN in the DFT code relaxed the atoms without spin, in a cell whose volume the potential had set, and HSE06 was run on the result. A gap lies between a cell's highest filled and lowest empty levels at Γ, so tail and defect states count. The formation energy is from the elements' crystals and O₂ and N₂ molecules, with no correction. The quench is many orders of magnitude faster than any real melt's, and the glass has no hydrogen or pores, so a deposited film may be denser or lighter. This composition may crystallise, unmix or lose nitrogen when it is really melted.", "check_against_measurements": "None of these values has been checked against measurements.", "atoms_in_the_cell": {"Al": 13, "N": 14, "O": 34, "Si": 14, "Ta": 3}, "shows_crystalline_order": false, "formation_energy_ev_per_atom": -2.405, "r2scan_gap_ev": 3.384, "hse06_gap_ev": 4.349, "relaxation": {"converged": true, "steps": 7, "energy_change_ev": -0.19, "largest_force_left_ev_per_angstrom": 0.066}, "structure_from_the_learned_potential": {"cubic_cell_side_angstrom": 9.923, "positions_angstrom": {"Al": [[3.315, 0.649, 6.236], [1.816, 4.215, 9.849], [0.916, 1.197, 4.887], [7.099, 7.427, 0.627], [5.197, 5.283, 1.439], [0.814, 0.502, 1.732], [7.112, 4.672, 9.004], [8.575, 1.217, 6.873], [0.173, 3.178, 2.601], [0.867, 3.429, 7.023], [7.155, 2.858, 1.53], [9.517, 8.145, 2.336], [4.741, 2.641, 9.69]], "N": [[0.139, 8.358, 8.085], [1.44, 9.606, 5.705], [8.572, 9.462, 6.057], [8.957, 0.939, 8.664], [1.438, 6.239, 3.578], [3.535, 4.39, 3.69], [3.425, 5.846, 1.208], [3.956, 6.2, 8.315], [1.245, 8.901, 2.874], [1.445, 5.946, 9.206], [6.143, 5.469, 3.06], [4.659, 0.833, 0.166], [0.613, 7.157, 5.796], [2.559, 3.968, 6.478]], "O": [[0.115, 2.063, 6.233], [8.368, 3.939, 2.453], [4.819, 0.08, 2.903], [3.038, 0.428, 7.951], [3.072, 8.351, 9.783], [0.469, 1.543, 3.251], [8.435, 5.656, 8.388], [5.111, 5.143, 5.812], [0.526, 3.301, 8.804], [5.531, 3.52, 1.135], [8.461, 8.939, 3.406], [2.016, 0.753, 0.516], [7.943, 3.292, 9.811], [2.564, 1.91, 4.921], [5.951, 3.188, 4.383], [6.932, 0.916, 4.545], [5.99, 8.52, 1.308], [1.455, 4.167, 1.717], [8.728, 5.699, 4.288], [0.102, 4.895, 6.418], [6.908, 1.172, 1.592], [5.686, 3.747, 8.407], [7.751, 8.33, 9.256], [3.818, 9.218, 5.198], [4.825, 1.611, 6.221], [9.775, 2.097, 1.112], [6.408, 5.844, 0.241], [8.379, 6.717, 1.873], [0.925, 3.906, 4.267], [3.862, 7.534, 3.556], [6.263, 8.373, 4.638], [9.612, 9.191, 0.852], [7.317, 2.37, 6.614], [3.272, 3.484, 9.18]], "Si": [[5.205, 4.631, 4.247], [6.193, 2.018, 5.504], [3.178, 0.077, 9.535], [7.844, 5.499, 2.961], [2.491, 5.302, 2.569], [3.013, 6.728, 9.629], [7.591, 9.357, 4.662], [5.619, 0.173, 1.444], [4.83, 8.782, 3.984], [9.065, 9.238, 9.192], [0.353, 5.66, 4.853], [9.276, 2.324, 9.528], [0.163, 8.736, 6.393], [2.531, 3.554, 4.819]], "Ta": [[0.14, 6.393, 7.859], [4.178, 4.644, 7.434], [2.077, 8.102, 4.287]]}}, "structure_relaxed_by_dft": {"cubic_cell_side_angstrom": 9.923, "positions_angstrom": {"Al": [[3.32, 0.627, 6.229], [1.847, 4.247, 9.858], [0.919, 1.198, 4.894], [7.102, 7.444, 0.621], [5.199, 5.273, 1.438], [0.846, 0.497, 1.735], [7.11, 4.675, 9.018], [8.559, 1.211, 6.888], [0.188, 3.18, 2.62], [0.888, 3.437, 7.013], [7.156, 2.839, 1.541], [9.517, 8.161, 2.362], [4.751, 2.631, 9.679]], "N": [[0.142, 8.356, 8.063], [1.44, 9.596, 5.687], [8.563, 9.491, 6.037], [8.958, 0.941, 8.681], [1.454, 6.228, 3.614], [3.549, 4.375, 3.677], [3.426, 5.825, 1.193], [3.992, 6.179, 8.349], [1.255, 8.897, 2.847], [1.455, 5.975, 9.203], [6.139, 5.474, 3.059], [4.672, 0.827, 0.157], [0.582, 7.163, 5.79], [2.566, 3.975, 6.466]], "O": [[0.119, 2.056, 6.257], [8.359, 3.931, 2.459], [4.796, 0.064, 2.898], [3.011, 0.453, 7.946], [3.087, 8.359, 9.768], [0.449, 1.529, 3.253], [8.421, 5.652, 8.4], [5.075, 5.19, 5.794], [0.531, 3.321, 8.803], [5.538, 3.511, 1.143], [8.441, 8.946, 3.405], [2.029, 0.751, 0.506], [7.948, 3.284, 9.812], [2.566, 1.904, 4.894], [5.949, 3.205, 4.406], [6.881, 0.9, 4.531], [5.994, 8.515, 1.328], [1.464, 4.177, 1.727], [8.727, 5.688, 4.289], [0.1, 4.915, 6.428], [6.902, 1.161, 1.616], [5.698, 3.747, 8.428], [7.764, 8.332, 9.255], [3.774, 9.196, 5.161], [4.815, 1.605, 6.222], [9.794, 2.113, 1.115], [6.414, 5.85, 0.257], [8.38, 6.722, 1.885], [0.921, 3.874, 4.278], [3.844, 7.513, 3.526], [6.245, 8.36, 4.616], [9.617, 9.199, 0.859], [7.309, 2.358, 6.602], [3.286, 3.495, 9.169]], "Si": [[5.21, 4.642, 4.255], [6.181, 2.006, 5.496], [3.19, 0.088, 9.511], [7.839, 5.502, 2.964], [2.51, 5.321, 2.585], [3.022, 6.749, 9.624], [7.56, 9.356, 4.66], [5.607, 0.167, 1.454], [4.813, 8.753, 3.963], [9.081, 9.232, 9.198], [0.354, 5.666, 4.866], [9.294, 2.331, 9.528], [0.147, 8.741, 6.37], [2.536, 3.547, 4.82]], "Ta": [[0.126, 6.397, 7.864], [4.201, 4.64, 7.431], [2.083, 8.111, 4.303]]}}, "run_times": ["a learned potential's quench at 7 K/ps in LAMMPS, 4 melts to a run, 4 runs (398 to 401 atoms): 4,377 to 4,471 s each on 4 vCPUs (AMD EPYC).", "a learned potential's quench of 6 small cells in LAMMPS (80 atoms): 248 s on 4 vCPUs (AMD EPYC).", "r²SCAN relaxation, 6 runs (78 to 83 atoms): 32 to 71 s each on 16 vCPUs (AMD EPYC, Intel Xeon).", "r²SCAN single point, 6 runs (78 to 83 atoms): 8 to 21 s each on 16 vCPUs (Intel Xeon).", "HSE06 single point, 6 runs (78 to 83 atoms): 16 to 36 s each on 16 vCPUs (AMD EPYC, Intel Xeon)."]}